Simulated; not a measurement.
{"material": "P6₃/mcm Zr₅Al₃C(10-11) on F-43m ZnTe(110)", "family": "metals on semiconductors and insulators", "design": {"substrate": "ZnTe", "film": "Zr5Al3C", "fit": 1}, "method": "One abrupt interface between two stoichiometric slabs in vacuum, at 0 K, with the film strained to the substrate. Indices are on the axes of each space group's standard setting. Each crystal was relaxed beforehand in r²SCAN+rVV10 in VASP. The learned potential PET-MAD ranked its faces and endings, and with D3 chose the arrangement, and but for magnetic metals and some other magnets set the film's thinning and inner displacements and each slab's far face, which DFT holds as they are. r²SCAN+rVV10 in our DFT code (PAW, 480 eV, dipole correction) relaxed up to 6 Å on each side of the interface, and the same atoms of each slab alone, for up to three pairs of endings. The values are those of the pair with the highest work of separation less the cost of its two cuts, which is the potential's less what the bare slabs gain in DFT. Band edges are those of the unstrained bulk crystals in HSE06, plus any spin–orbit shift from r²SCAN in VASP, lined up by the atoms' potentials in each slab's middle, and followed to the interface along any field there.", "check_against_measurements": {"summary": "The barriers were compared with published measurements on 249 pairs, whatever face was measured and with a pair's two barriers related by its measured gap, and were 0.45 eV off for electrons and 0.53 for holes (root mean square), with the largest misses on wide gaps. Their differences between two substrates under one metal beat predicting none, though for electrons only narrowly without the gaps of over 5 eV, but those between two metals on one substrate didn't: they were 0.44 eV off against 0.38, though 70% of those measured at 0.2 eV or more had the right sign. The works were compared with those of 62 pairs, mostly from liquid drops on ceramics or glass and then raised by 28% (the median by which the solid metals' calculated surface energies exceed their liquids' measured surface tensions), and were 0.76 J/m² too high on average, most of all on nitrides, SiC and diamond, and their differences were worse than predicting none (1.04 against 0.54 J/m²). The dipole is unchecked. Where two metals' barriers were calculated to differ by 0.65 eV or more, the measured difference was typically a third of that, so a ranking of metals is the calculation's, and may not hold in real contacts. The 25 electron barriers that were calculated at 0.6 eV or less, with 1.5 eV or more for holes, were 0.5 eV too low on average. About a fifth of the library was added after this comparison: most of its magnets, ordered alloys and semimetals, every crystal of over 24 atoms, and those with Pr, Nd or a noble gas. Eleven electron barriers with those metals, seven of them Cr's, were then 0.77 eV off, or 0.43 without Cr on BN, which was 2.2 eV too low. Three more were stopped unfinished.", "properties": {"electron barrier": {"bar": "missed, with an error in a change of substrate of 0.63 eV, against a bar of 0.40 and 1.31 for predicting no change", "least_change_taken_as_resolved": "0.65 eV"}, "hole barrier": {"bar": "missed, with an error in a change of substrate of 0.80 eV, against a bar of 0.40 and 1.71 for predicting no change", "least_change_taken_as_resolved": "0.8 eV"}}, "failed": {"a barrier's change between two metals on one substrate": "an error of 0.44 eV, against a bar of 0.40 and 0.38 for predicting no change", "work of separation": "an error in a change of 1.04 J/m², against a bar of 0.45 and 0.54 for predicting no change"}}, "known_limit": "Against measurements of liquid metals on crystals with a gap, this method's works of separation did worse than predicting no change. They are those of ideal, clean faces, and can be many times the measured ones, above all on diamond, SiC and nitrides. Our DFT code often warns that a k-mesh, which is shifted off Γ, lacks the crystal's symmetry. For 107 bulk crystals with that warning, the HSE06 gaps were within 0.1 eV of VASP's. Its effect on the slabs is untested.", "warnings": ["Nothing tests how far the two crystals would react in time, or whether this interface could be grown. Other faces, endings or oxygen contents can give very different values."], "caution": "Some of these results are doubtful; see the notes after them.", "substrate": {"formula": "ZnTe", "space_group": "F-43m", "lattice_lengths_A": [6.085, 6.085, 6.085], "face": "(110)", "cells_in_the_ending": 1, "outer_planes_before_relaxing": "ZnTe, ZnTe at 2.2 Å", "on_the_relaxed_bare_face": "each element's outermost atom lies at a depth of 0.0 Å for Te and 0.7 Å for Zn", "hse06_gap_eV": 2.03, "r2scan_rvv10_gap_without_spin_orbit_coupling_eV": 1.83, "spin_orbit_coupling_included": true, "bare_ionisation_energy_eV": 5.37, "bare_electron_affinity_eV": 3.33}, "film": {"formula": "Zr5Al3C", "space_group": "P6_3/mcm", "lattice_lengths_A": [8.297, 8.297, 5.617], "face": "(10-11)", "cells_in_the_ending": 1, "outer_planes_before_relaxing": "ZrAl, ZrAl at 0.4 Å, ZrAl at 0.8 Å, Zr₂C at 1.5 Å", "on_the_relaxed_bare_face": "each element's outermost atom lies at a depth of 0.0 Å for Zr, 0.2 Å for Al and 1.4 Å for C", "note": "The lattice lengths are the unstrained crystal's, and the bare levels the strained film's.", "bare_work_function_eV": 3.76}, "fit": "2 cells of Zr₅Al₃C(10-11) on 6 of ZnTe(110), with [1-210] along [1-10], in 157.1 Å² and 216 atoms; the film is strained by +3.7% and +0.1% in the plane and −1.4% along its normal", "values": {"electron_barrier_eV": 1.01, "hole_barrier_eV": 1.03, "work_of_separation_J_per_m2": 1.78, "shortest_distance_across_A": 2.08, "interface_dipole_eV": -0.58}, "standard_errors": {}, "definitions": {"electron_barrier_eV": "The substrate's conduction edge less the Fermi level.", "hole_barrier_eV": "The Fermi level less the substrate's valence edge.", "work_of_separation_J_per_m2": "The energy to part the interface into two relaxed slabs, with the film still strained.", "shortest_distance_across_A": "The shortest distance between an atom of the substrate and one of the film.", "interface_dipole_eV": "How far joining raises the film's levels against the substrate's, from where a common vacuum level puts them."}, "search": ["the learned potential PET-MAD, with D3's dispersion, relaxed 48 placings of 3 pairs of endings, and has a work of separation of 1.86 J/m² for this one", "ZnTe ends, before relaxing and in one cell of its face, in ZnTe, ZnTe at 2.2 Å", "Zr₅Al₃C ends, before relaxing and in one cell of its face, in ZrAl, ZrAl at 0.4 Å, ZrAl at 0.8 Å, Zr₂C at 1.5 Å"], "other_endings": ["in the same DFT with Zr₅Al₃C ending in ZrAl, Zr₂C at 0.7 Å, ZrAl at 1.4 Å, ZrAl at 1.8 Å, which ranks 0.09 J/m² behind: electron barrier 0.86 eV, hole barrier 1.18 eV, dipole −0.55 eV and work of separation 1.71 J/m², with a bare work function of 3.64 eV for Zr₅Al₃C and C–Zn nearest across (its joined cell's furthest atom, of Zn, moved 3.41 Å; less sure, for a rearranged joined cell and the start of a reaction or of mixing)", "in the same DFT with Zr₅Al₃C ending in Zr₂C, ZrAl at 0.8 Å, ZrAl at 1.2 Å, ZrAl at 1.6 Å, which ranks 0.12 J/m² behind: electron barrier 0.91 eV, hole barrier 1.13 eV, dipole −0.79 eV and work of separation 1.67 J/m², with a bare work function of 3.45 eV for Zr₅Al₃C and C–Zn nearest across (its joined cell's furthest atom, of Zn, moved 2.67 Å; less sure, for a rearranged joined cell and the start of a reaction or of mixing)"], "bonding": "shortest distance across 2.08 Å (C–Zn, the film's atom first); contacts within 1.17 times their covalent radii and 0.7 Å of both atoms' shortest: C–Zn 0.6 per nm² at 2.08 Å, Al–Zn 5.1 per nm² at 2.48–2.81 Å, Al–Te 2.5 per nm² at 2.60–2.78 Å, Zr–Zn 8.3 per nm² at 2.70–3.31 Å, Zr–Te 8.3 per nm² at 2.85–3.47 Å", "structure": {"cell_A": [[8.606, 0.0, 0.0], [0.0, 18.256, 0.0], [0.0, 0.0, 44.8]], "symbols": "Zn Te Zn Te Zn Te Zn Te Zn Te Zn Te Zn Te Zn Te Zn Te Zn Te Zn Te Zn Te Zn Te Zn Te Zn Te Zn Te Zn Te Zn Te Zn Te Zn Te Zn Te Zn Te Zn Te Zn Te Zn Te Zn Te Zn Te Zn Te Zn Te Zn Te Zn Te Zn Te Zn Te Zn Te Zn Te Zn Te Zn Te Zn Te Zn Te Zn Te Zn Te Zn Te Zn Te Zn Te Zn Te Zn Te Zn Te Zn Te Zn Te Zn Te Zn Te Zn Te Zn Te Zn Te Zr C Zr Al Zr Zr Al Zr Al Zr C Zr Al Zr Zr Al Zr Al Zr C Zr Al Zr Zr Al Zr Al Zr C Zr Al Zr Zr Al Zr Al Zr C Zr Al Zr Zr Al Zr Al Zr C Zr Al Zr Zr Al Zr Al Zr C Zr Al Zr Zr Al Zr Al Zr C Zr Al Zr Zr Al Zr Al Zr C Zr Al Zr Zr Al Zr Al Zr C Zr Al Zr Zr Al Zr Al Zr C Zr Al Zr Zr Al Zr Al Zr C Zr Al Zr Zr Al Zr Al", "substrate_atoms": 108, "positions_from_the_learned_potential_A": [[8.6, 17.79, 7.62], [2.15, 4.4, 6.89], [2.15, 3.06, 9.15], [8.6, 1.53, 9.26], [0.0, 6.07, 11.4], [2.15, 4.55, 11.36], [2.15, 3.04, 13.53], [0.0, 1.52, 13.53], [0.0, 0.0, 15.68], [2.15, 4.56, 15.68], [2.15, 3.04, 17.83], [0.0, 1.52, 17.83], [0.04, 18.24, 19.94], [2.18, 4.55, 20.0], [2.32, 2.96, 22.09], [0.06, 1.58, 22.05], [0.33, 1.0, 24.6], [2.28, 4.53, 24.37], [8.6, 5.62, 7.62], [2.15, 10.49, 6.89], [2.15, 9.14, 9.15], [8.6, 7.61, 9.26], [0.0, 12.16, 11.4], [2.15, 10.63, 11.36], [2.15, 9.13, 13.53], [0.0, 7.61, 13.53], [0.0, 6.09, 15.68], [2.15, 10.65, 15.68], [2.15, 9.13, 17.83], [0.0, 7.61, 17.83], [0.01, 6.03, 19.92], [2.1, 10.7, 19.92], [2.34, 9.1, 21.93], [0.03, 7.76, 21.99], [0.04, 6.33, 24.12], [2.31, 10.76, 24.08], [8.6, 11.7, 7.62], [2.15, 16.57, 6.89], [2.15, 15.23, 9.15], [8.6, 13.7, 9.26], [0.0, 18.25, 11.4], [2.15, 16.72, 11.36], [2.15, 15.21, 13.53], [0.0, 13.69, 13.53], [0.0, 12.17, 15.68], [2.15, 16.73, 15.68], [2.15, 15.21, 17.83], [0.0, 13.69, 17.83], [8.56, 12.27, 20.05], [2.2, 16.78, 19.93], [2.03, 15.12, 21.89], [8.6, 13.56, 22.31], [1.1, 12.66, 25.54], [1.86, 16.99, 24.06], [4.3, 17.79, 7.62], [6.45, 4.4, 6.89], [6.45, 3.06, 9.15], [4.3, 1.53, 9.26], [4.3, 6.07, 11.4], [6.45, 4.55, 11.36], [6.45, 3.04, 13.53], [4.3, 1.52, 13.53], [4.3, 0.0, 15.68], [6.45, 4.56, 15.68], [6.45, 3.04, 17.83], [4.3, 1.52, 17.83], [4.36, 0.04, 20.04], [6.41, 4.61, 19.92], [6.41, 2.87, 21.85], [4.37, 1.32, 22.41], [5.43, 3.02, 25.75], [6.67, 4.5, 23.93], [4.3, 5.62, 7.62], [6.45, 10.49, 6.89], [6.45, 9.14, 9.15], [4.3, 7.61, 9.26], [4.3, 12.16, 11.4], [6.45, 10.63, 11.36], [6.45, 9.13, 13.53], [4.3, 7.61, 13.53], [4.3, 6.09, 15.68], [6.45, 10.65, 15.68], [6.45, 9.13, 17.83], [4.3, 7.61, 17.83], [4.26, 6.15, 20.02], [6.44, 10.65, 19.99], [6.24, 8.96, 21.94], [4.22, 7.39, 22.39], [3.17, 7.65, 25.61], [6.05, 10.0, 24.44], [4.3, 11.7, 7.62], [6.45, 16.57, 6.89], [6.45, 15.23, 9.15], [4.3, 13.7, 9.26], [4.3, 18.25, 11.4], [6.45, 16.72, 11.36], [6.45, 15.21, 13.53], [4.3, 13.69, 13.53], [4.3, 12.17, 15.68], [6.45, 16.73, 15.68], [6.45, 15.21, 17.83], [4.3, 13.69, 17.83], [4.27, 12.11, 19.89], [6.5, 16.76, 19.99], [6.6, 15.23, 22.11], [4.4, 13.77, 21.95], [3.26, 14.06, 24.21], [6.63, 16.61, 24.42], [3.71, 17.72, 37.88], [4.29, 15.73, 37.91], [1.01, 4.67, 37.76], [6.35, 0.52, 37.14], [4.71, 2.96, 37.31], [2.58, 14.84, 36.78], [8.01, 14.77, 36.87], [0.37, 17.67, 36.66], [2.01, 1.78, 36.67], [5.51, 16.13, 35.87], [0.2, 4.88, 35.78], [7.89, 2.72, 35.71], [2.76, 17.14, 35.12], [4.46, 1.25, 35.15], [2.15, 3.98, 34.76], [5.38, 4.0, 34.78], [0.21, 15.91, 34.38], [7.12, 0.03, 34.45], [7.9, 5.26, 33.72], [0.24, 3.13, 33.66], [1.19, 1.0, 33.59], [6.3, 15.38, 32.98], [4.56, 17.77, 32.94], [6.96, 2.26, 32.58], [3.65, 2.26, 32.58], [4.55, 5.01, 32.22], [2.0, 16.49, 32.14], [1.19, 3.53, 31.6], [0.26, 1.39, 31.49], [7.93, 17.51, 31.38], [7.07, 4.51, 30.79], [4.5, 16.16, 30.66], [2.16, 0.54, 30.37], [5.46, 0.63, 30.43], [4.37, 3.33, 30.04], [7.07, 14.89, 30.07], [7.93, 1.76, 29.39], [0.27, 17.88, 29.29], [1.23, 15.77, 29.33], [1.93, 2.7, 28.41], [0.31, 5.07, 28.68], [6.97, 17.03, 28.19], [3.76, 16.94, 27.93], [4.55, 1.43, 27.82], [6.33, 3.92, 28.02], [1.14, 18.22, 27.2], [0.24, 16.04, 27.2], [3.52, 4.91, 27.17], [7.07, 1.11, 26.53], [0.06, 3.46, 26.11], [2.09, 15.27, 26.33], [5.08, 15.21, 26.09], [4.29, 18.03, 25.19], [2.69, 2.18, 25.84], [8.02, 8.6, 37.88], [8.6, 6.6, 37.91], [5.31, 13.8, 37.76], [2.05, 9.65, 37.14], [0.41, 12.09, 37.31], [6.88, 5.72, 36.78], [3.7, 5.64, 36.87], [4.68, 8.55, 36.66], [6.31, 10.91, 36.67], [1.2, 7.0, 35.87], [4.51, 14.01, 35.78], [3.59, 11.85, 35.71], [7.06, 8.01, 35.12], [0.16, 10.38, 35.15], [6.45, 13.11, 34.76], [1.07, 13.13, 34.78], [4.51, 6.78, 34.38], [2.82, 9.16, 34.45], [3.6, 14.38, 33.72], [4.55, 12.26, 33.66], [5.49, 10.13, 33.59], [1.99, 6.25, 32.98], [0.25, 8.64, 32.94], [2.66, 11.38, 32.58], [7.95, 11.39, 32.58], [0.25, 14.14, 32.22], [6.31, 7.37, 32.14], [5.5, 12.66, 31.6], [4.56, 10.52, 31.49], [3.63, 8.38, 31.38], [2.8, 13.62, 30.77], [0.2, 7.03, 30.71], [6.46, 9.65, 30.4], [1.19, 9.75, 30.52], [0.08, 12.47, 30.02], [2.77, 5.73, 30.08], [3.64, 10.88, 29.41], [4.55, 8.73, 29.31], [5.48, 6.63, 29.26], [6.22, 11.81, 28.43], [4.65, 14.2, 28.62], [2.61, 7.9, 28.3], [7.97, 7.86, 28.07], [0.24, 10.54, 28.05], [2.08, 12.94, 27.98], [5.44, 9.1, 27.26], [4.58, 6.89, 27.0], [7.81, 14.12, 27.19], [2.7, 10.17, 26.69], [4.45, 12.29, 26.04], [6.53, 6.18, 26.25], [0.94, 6.39, 26.41], [0.22, 8.99, 25.43], [7.34, 11.62, 25.96]], "relaxed_positions_A": [[8.6, 17.79, 7.62], [2.15, 4.4, 6.89], [2.15, 3.06, 9.15], [8.6, 1.53, 9.26], [0.0, 6.07, 11.4], [2.15, 4.55, 11.36], [2.15, 3.04, 13.53], [0.0, 1.52, 13.53], [0.0, 0.0, 15.68], [2.15, 4.56, 15.68], [2.15, 3.04, 17.83], [0.0, 1.52, 17.83], [0.04, 18.23, 19.96], [2.19, 4.53, 19.99], [2.31, 2.96, 22.1], [0.08, 1.54, 22.07], [0.33, 0.96, 24.64], [2.26, 4.51, 24.39], [8.6, 5.62, 7.62], [2.15, 10.49, 6.89], [2.15, 9.14, 9.15], [8.6, 7.61, 9.26], [0.0, 12.16, 11.4], [2.15, 10.63, 11.36], [2.15, 9.13, 13.53], [0.0, 7.61, 13.53], [0.0, 6.09, 15.68], [2.15, 10.65, 15.68], [2.15, 9.13, 17.83], [0.0, 7.61, 17.83], [0.02, 6.01, 19.92], [2.11, 10.7, 19.92], [2.37, 9.06, 21.91], [0.04, 7.74, 21.94], [-0.09, 6.42, 24.13], [2.29, 10.72, 24.06], [8.6, 11.7, 7.62], [2.15, 16.57, 6.89], [2.15, 15.23, 9.15], [8.6, 13.7, 9.26], [0.0, 18.25, 11.4], [2.15, 16.72, 11.36], [2.15, 15.21, 13.53], [0.0, 13.69, 13.53], [0.0, 12.17, 15.68], [2.15, 16.73, 15.68], [2.15, 15.21, 17.83], [0.0, 13.69, 17.83], [8.56, 12.27, 20.06], [2.2, 16.78, 19.91], [2.01, 15.13, 21.89], [8.58, 13.58, 22.31], [1.12, 12.56, 25.72], [1.92, 16.99, 24.1], [4.3, 17.79, 7.62], [6.45, 4.4, 6.89], [6.45, 3.06, 9.15], [4.3, 1.53, 9.26], [4.3, 6.07, 11.4], [6.45, 4.55, 11.36], [6.45, 3.04, 13.53], [4.3, 1.52, 13.53], [4.3, 0.0, 15.68], [6.45, 4.56, 15.68], [6.45, 3.04, 17.83], [4.3, 1.52, 17.83], [4.36, 0.04, 20.05], [6.42, 4.59, 19.92], [6.45, 2.86, 21.86], [4.38, 1.35, 22.37], [5.4, 3.02, 25.79], [6.7, 4.44, 23.97], [4.3, 5.62, 7.62], [6.45, 10.49, 6.89], [6.45, 9.14, 9.15], [4.3, 7.61, 9.26], [4.3, 12.16, 11.4], [6.45, 10.63, 11.36], [6.45, 9.13, 13.53], [4.3, 7.61, 13.53], [4.3, 6.09, 15.68], [6.45, 10.65, 15.68], [6.45, 9.13, 17.83], [4.3, 7.61, 17.83], [4.27, 6.13, 20.01], [6.43, 10.67, 19.98], [6.27, 8.95, 21.93], [4.26, 7.36, 22.33], [3.15, 7.67, 25.74], [6.08, 9.95, 24.47], [4.3, 11.7, 7.62], [6.45, 16.57, 6.89], [6.45, 15.23, 9.15], [4.3, 13.7, 9.26], [4.3, 18.25, 11.4], [6.45, 16.72, 11.36], [6.45, 15.21, 13.53], [4.3, 13.69, 13.53], [4.3, 12.17, 15.68], [6.45, 16.73, 15.68], [6.45, 15.21, 17.83], [4.3, 13.69, 17.83], [4.27, 12.13, 19.92], [6.49, 16.75, 19.98], [6.54, 15.21, 22.11], [4.35, 13.74, 22.02], [3.04, 13.95, 24.24], [6.66, 16.57, 24.43], [3.7, 17.73, 37.94], [4.28, 15.73, 37.97], [1.0, 4.67, 37.82], [6.34, 0.52, 37.2], [4.7, 2.97, 37.36], [2.56, 14.85, 36.84], [7.99, 14.77, 36.93], [0.36, 17.68, 36.72], [1.99, 1.79, 36.73], [5.49, 16.13, 35.93], [0.19, 4.88, 35.84], [7.88, 2.72, 35.77], [2.75, 17.14, 35.18], [4.45, 1.25, 35.21], [2.13, 3.99, 34.82], [5.36, 4.0, 34.84], [0.2, 15.91, 34.44], [7.11, 0.04, 34.51], [7.89, 5.26, 33.78], [0.23, 3.13, 33.72], [1.18, 1.0, 33.65], [6.28, 15.38, 33.04], [4.54, 17.77, 33.0], [6.95, 2.26, 32.64], [3.64, 2.26, 32.64], [4.54, 5.01, 32.28], [1.99, 16.49, 32.2], [1.18, 3.53, 31.65], [0.25, 1.4, 31.55], [7.92, 17.51, 31.44], [7.07, 4.52, 30.84], [4.5, 16.17, 30.75], [2.14, 0.54, 30.43], [5.47, 0.64, 30.46], [4.38, 3.34, 30.12], [7.07, 14.9, 30.13], [7.93, 1.78, 29.44], [0.26, 17.9, 29.32], [1.23, 15.79, 29.39], [1.94, 2.69, 28.46], [0.3, 5.06, 28.69], [6.97, 17.05, 28.26], [3.76, 16.96, 28.0], [4.56, 1.43, 27.85], [6.29, 3.94, 28.07], [1.15, 18.25, 27.25], [0.23, 16.06, 27.23], [3.52, 4.95, 27.24], [7.06, 1.05, 26.53], [0.05, 3.43, 26.21], [2.11, 15.28, 26.4], [5.08, 15.26, 26.15], [4.36, 18.07, 25.21], [2.7, 2.21, 25.88], [8.0, 8.6, 37.94], [8.58, 6.6, 37.97], [5.3, 13.8, 37.82], [2.03, 9.65, 37.2], [0.39, 12.09, 37.36], [6.87, 5.72, 36.84], [3.69, 5.64, 36.93], [4.66, 8.55, 36.72], [6.3, 10.91, 36.73], [1.19, 7.0, 35.93], [4.49, 14.01, 35.84], [3.57, 11.85, 35.77], [7.05, 8.01, 35.18], [0.15, 10.38, 35.21], [6.44, 13.11, 34.82], [1.06, 13.13, 34.84], [4.5, 6.78, 34.44], [2.8, 9.16, 34.51], [3.59, 14.38, 33.78], [4.53, 12.26, 33.72], [5.48, 10.13, 33.65], [1.98, 6.25, 33.04], [0.24, 8.64, 33.0], [2.64, 11.39, 32.64], [7.94, 11.39, 32.64], [0.24, 14.14, 32.28], [6.29, 7.37, 32.2], [5.48, 12.66, 31.65], [4.55, 10.52, 31.55], [3.61, 8.38, 31.44], [2.81, 13.65, 30.83], [0.21, 7.02, 30.78], [6.45, 9.65, 30.46], [1.21, 9.73, 30.55], [0.13, 12.47, 30.12], [2.76, 5.74, 30.12], [3.63, 10.91, 29.49], [4.54, 8.75, 29.34], [5.48, 6.64, 29.33], [6.24, 11.83, 28.5], [4.67, 14.2, 28.65], [2.58, 7.94, 28.36], [7.98, 7.86, 28.12], [0.23, 10.55, 28.07], [2.1, 12.97, 28.07], [5.46, 9.13, 27.35], [4.58, 6.92, 27.04], [7.8, 14.13, 27.29], [2.68, 10.25, 26.75], [4.49, 12.35, 26.11], [6.51, 6.18, 26.29], [0.93, 6.37, 26.39], [0.24, 9.07, 25.45], [7.29, 11.67, 26.0]], "largest_force_eV_per_A": 0.051}, "notes_on_the_results": {"warnings": ["The joined cell has rearranged, moving an atom of Zn in ZnTe by 3.5 Å, and another search could end elsewhere.", "The crystals have begun to react or mix, and the values include that. These atoms have lost at least half of their shortest bonds to their own crystal, and are bonded to the other: 2 Zn of ZnTe (from Te to Al), 1 Zn of ZnTe (from Te to C) and 2 Te of ZnTe (from Zn to Al)."]}, "run_times": ["structure search with the learned potential PET-MAD and D3 (216 atoms): 471 s on 16 vCPUs (AMD EPYC).", "r²SCAN+rVV10 potentials and edges of a bulk crystal in our DFT code (2 atoms): 4 s on 16 vCPUs (AMD EPYC).", "HSE06 band edges of a bulk crystal in our DFT code (2 atoms): 26 s on 16 vCPUs (Intel Xeon).", "r²SCAN+rVV10 relaxation of a slab in our DFT code, 7 runs (108 to 216 atoms): 152 to 2,309 s each on 16 vCPUs (AMD EPYC, Intel Xeon).", "r²SCAN+rVV10 single point of a slab in our DFT code, 3 runs (216 atoms): 341 to 490 s each on 60 vCPUs (Intel Xeon).", "r²SCAN+rVV10 single point of a slab in our DFT code, 4 runs (108 atoms): 81 to 336 s each on 16 vCPUs (AMD EPYC, Intel Xeon)."]}